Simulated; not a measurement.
{"material": "Fd-3m MgAl₂O₄(110) on F-43m ZnSe(110)", "family": "junctions of semiconductors and insulators", "design": {"substrate": "ZnSe", "film": "MgAl2O4", "fit": 1}, "method": "One abrupt interface between two stoichiometric slabs in vacuum, at 0 K, with the film strained to the substrate. Indices are on the axes of each space group's standard setting. Each crystal was relaxed beforehand in r²SCAN+rVV10 in VASP. The learned potential PET-MAD ranked its faces and endings, and with D3 chose the arrangement, and but for magnetic metals and some other magnets set the film's thinning and inner displacements and each slab's far face, which DFT holds as they are. r²SCAN+rVV10 in our DFT code (PAW, 480 eV, dipole correction) relaxed up to 6 Å on each side of the interface, and the same atoms of each slab alone, for up to three pairs of endings. The values are those of the pair with the highest work of separation less the cost of its two cuts, which is the potential's less what the bare slabs gain in DFT. Band edges are those of the unstrained bulk crystals in HSE06, plus any spin–orbit shift from r²SCAN in VASP, lined up by the atoms' potentials in each slab's middle, and followed to the interface along any field there.", "check_against_measurements": {"summary": "The valence offsets were compared with published measurements on 103 pairs, whatever face was measured, and the conduction offsets on 40, many of them derived from measured gaps. They were 0.91 and 0.93 eV off (root mean square). Half of the valence offsets were within 0.38 eV, but 19 missed by over 1 eV, and the worst by 3.9 eV. Sorted afterwards, those with a face that is said to be made neutral by a partly filled plane, or with a warning of a field, did no better than predicting no change, and those with a gap of over 6 eV were about 1.2 eV off. The work and the dipole are unchecked. About a fifth of the library was added after this comparison: most of its magnets, ordered alloys and semimetals, every crystal of over 24 atoms, and those with Pr, Nd or a noble gas.", "properties": {"valence offset": {"bar": "missed, with a mean error in a change of 0.92 eV, against a bar of 0.35 and 1.76 for predicting no change", "least_change_taken_as_resolved": "0.95 eV"}, "conduction offset": {"bar": "missed, with a mean error in a change of 0.70 eV, against a bar of 0.35 and 1.42 for predicting no change", "least_change_taken_as_resolved": "0.95 eV"}}}, "known_limit": "Our DFT code often warns that a k-mesh, which is shifted off Γ, lacks the crystal's symmetry. For 107 bulk crystals with that warning, the HSE06 gaps were within 0.1 eV of VASP's. Its effect on the slabs is untested.", "warnings": ["Nothing tests how far the two crystals would react in time, or whether this interface could be grown. Other faces, endings or oxygen contents can give very different values."], "caution": "Some of these results are doubtful; see the notes after them.", "substrate": {"formula": "ZnSe", "space_group": "F-43m", "lattice_lengths_A": [5.645, 5.645, 5.645], "face": "(110)", "cells_in_the_ending": 1, "outer_planes_before_relaxing": "ZnSe, ZnSe at 2.0 Å", "on_the_relaxed_bare_face": "each element's outermost atom lies at a depth of 0.0 Å for Se and 0.6 Å for Zn", "hse06_gap_eV": 2.34, "r2scan_rvv10_gap_without_spin_orbit_coupling_eV": 1.87, "spin_orbit_coupling_included": true, "bare_ionisation_energy_eV": 6.18, "bare_electron_affinity_eV": 3.84}, "film": {"formula": "MgAl2O4", "space_group": "Fd-3m", "lattice_lengths_A": [8.062, 8.062, 8.062], "face": "(110)", "cells_in_the_ending": 1, "outer_planes_before_relaxing": "AlO, O at 0.3 Å, Mg₂Al₂O₄ at 1.6 Å, Al₂O₂ at 2.9 Å (the cut goes through a plane of Al₂O₂, and leaves it partly filled, with AlO)", "on_the_relaxed_bare_face": "each element's outermost atom lies at a depth of 0.0 Å for O, 0.3 Å for Al and 1.2 Å for Mg", "note": "The lattice lengths are the unstrained crystal's, and the bare levels the strained film's.", "hse06_gap_eV": 7.27, "r2scan_rvv10_gap_without_spin_orbit_coupling_eV": 6.22, "spin_orbit_coupling_included": false, "bare_ionisation_energy_eV": 8.01, "bare_electron_affinity_eV": 0.74}, "fit": "1 cell of MgAl₂O₄(110) on 2 of ZnSe(110), with [1-10] along [001], in 45.1 Å² and 138 atoms; the film is strained by −1.0% and −1.0% in the plane and +0.7% along its normal", "values": {"valence_offset_eV": -2.79, "conduction_offset_eV": 2.14, "work_of_separation_J_per_m2": 0.99, "shortest_distance_across_A": 1.97, "interface_dipole_eV": -0.96, "alignment": "straddling (type I), with the lower conduction edge in ZnSe and the higher valence edge in ZnSe"}, "standard_errors": {}, "definitions": {"valence_offset_eV": "The film's valence edge less the substrate's.", "conduction_offset_eV": "The film's conduction edge less the substrate's.", "work_of_separation_J_per_m2": "The energy to part the interface into two relaxed slabs, with the film still strained.", "shortest_distance_across_A": "The shortest distance between an atom of the substrate and one of the film.", "interface_dipole_eV": "How far joining raises the film's levels against the substrate's, from where a common vacuum level puts them."}, "search": ["the learned potential PET-MAD, with D3's dispersion, relaxed 32 placings, and has a work of separation of 1.00 J/m² for this one", "ZnSe ends, before relaxing and in one cell of its face, in ZnSe, ZnSe at 2.0 Å", "MgAl₂O₄ ends, before relaxing and in one cell of its face, in AlO, O at 0.3 Å, Mg₂Al₂O₄ at 1.6 Å, Al₂O₂ at 2.9 Å (the cut goes through a plane of Al₂O₂, and leaves it partly filled, with AlO)"], "other_endings": [], "bonding": "shortest distance across 1.97 Å (O–Zn, the film's atom first); contacts within 1.17 times their covalent radii and 0.7 Å of both atoms' shortest: O–Zn 4.4 per nm² at 1.97–2.09 Å, Al–Se 2.2 per nm² at 2.77 Å, Mg–Se 2.2 per nm² at 2.96 Å", "structure": {"cell_A": [[0.0, 5.645, 0.0], [-7.983, 0.0, 0.0], [0.0, 0.0, 53.76]], "symbols": "Zn Se Zn Se Zn Se Zn Se Zn Se Zn Se Zn Se Zn Se Zn Se Zn Se Zn Se Zn Se Zn Se Zn Se Zn Se Zn Se Zn Se Zn Se Zn Se Zn Se O Al O Mg Mg Al Al O O O O O O Al Al O O Mg Mg Al Al O O O O O O Al Al O O Mg Mg Al Al O O O O O O Al Al O O Mg Mg Al Al O O O O O O Al Al O O Mg Mg Al Al O O O O O O Al Al O O Mg Mg Al Al O O O O O O Al Al O O Mg Mg Al Al O O O O O Al O", "substrate_atoms": 40, "positions_from_the_learned_potential_A": [[-2.0, 3.24, 7.67], [-0.0, 4.36, 7.03], [-3.99, 5.63, 9.1], [-2.0, 1.41, 9.2], [-1.99, 2.83, 11.2], [-3.99, 4.25, 11.16], [-3.99, 0.0, 13.17], [-2.0, 1.41, 13.17], [-2.0, 2.82, 15.17], [-3.99, 4.23, 15.17], [-3.99, 0.0, 17.16], [-2.0, 1.41, 17.16], [-2.0, 2.82, 19.16], [-3.99, 4.23, 19.16], [-3.99, 0.02, 21.13], [-1.98, 1.41, 21.14], [-1.99, 2.78, 23.16], [-3.98, 4.22, 23.07], [-3.83, 0.08, 24.93], [-2.05, 1.62, 25.25], [-5.99, 3.24, 7.67], [-3.99, 4.36, 7.03], [-7.98, 5.63, 9.1], [-5.99, 1.41, 9.2], [-5.99, 2.83, 11.2], [-7.98, 4.25, 11.16], [0.0, 0.0, 13.17], [-5.99, 1.41, 13.17], [-5.99, 2.82, 15.17], [0.0, 4.23, 15.17], [0.0, 0.0, 17.16], [-5.99, 1.41, 17.16], [-5.99, 2.82, 19.16], [0.0, 4.23, 19.16], [-7.98, 5.63, 21.17], [-6.0, 1.42, 21.17], [-5.98, 2.83, 23.17], [-7.98, 4.25, 23.19], [-0.17, 0.2, 25.01], [-5.96, 1.5, 25.26], [-4.41, 0.09, 46.73], [-5.95, 5.05, 46.38], [-7.75, 4.97, 46.5], [-3.01, 4.98, 45.51], [-4.81, 1.84, 45.45], [-0.06, 3.61, 45.23], [-0.08, 0.55, 45.08], [-6.21, 0.59, 45.04], [-1.81, 0.76, 45.18], [-5.99, 3.51, 45.46], [-1.84, 3.44, 45.3], [-7.79, 4.81, 43.88], [-0.05, 2.13, 44.14], [-2.0, 2.12, 43.98], [-5.92, 4.91, 43.72], [-4.07, 4.9, 43.74], [-3.87, 2.07, 43.76], [-6.97, 2.08, 42.47], [-1.01, 4.89, 42.37], [-3.92, 0.67, 42.44], [-3.93, 3.48, 42.46], [-2.06, 3.32, 42.45], [-5.82, 3.62, 42.42], [-2.04, 0.84, 42.43], [-5.84, 0.52, 42.37], [-3.83, 2.07, 41.16], [-4.04, 4.89, 41.16], [-5.93, 4.89, 41.0], [-1.94, 2.07, 41.0], [-0.05, 2.07, 40.85], [-7.83, 4.89, 40.84], [-2.96, 4.89, 39.57], [-4.92, 2.07, 39.57], [-7.93, 3.48, 39.57], [-7.93, 0.66, 39.57], [-6.03, 0.51, 39.57], [-1.85, 0.81, 39.57], [-6.03, 3.64, 39.57], [-1.84, 3.33, 39.57], [-7.83, 4.89, 38.29], [-0.05, 2.07, 38.29], [-1.94, 2.07, 38.14], [-5.93, 4.89, 38.13], [-4.04, 4.89, 37.98], [-3.83, 2.07, 37.98], [-6.95, 2.07, 36.7], [-0.93, 4.9, 36.7], [-3.94, 0.66, 36.7], [-3.94, 3.48, 36.7], [-2.04, 3.33, 36.7], [-5.84, 3.63, 36.7], [-2.04, 0.81, 36.7], [-5.83, 0.51, 36.7], [-3.83, 2.07, 35.42], [-4.04, 4.89, 35.42], [-5.93, 4.89, 35.27], [-1.94, 2.07, 35.27], [-0.05, 2.07, 35.11], [-7.83, 4.89, 35.11], [-2.96, 4.89, 33.83], [-4.92, 2.07, 33.83], [-7.93, 3.48, 33.83], [-7.93, 0.66, 33.83], [-6.03, 0.51, 33.83], [-1.85, 0.81, 33.83], [-6.03, 3.64, 33.83], [-1.84, 3.33, 33.83], [-7.83, 4.89, 32.56], [-0.05, 2.07, 32.56], [-1.94, 2.07, 32.4], [-5.93, 4.89, 32.4], [-4.04, 4.89, 32.24], [-3.83, 2.07, 32.24], [-6.94, 2.07, 30.96], [-1.01, 4.89, 31.03], [-3.93, 0.67, 30.95], [-3.92, 3.48, 30.96], [-2.05, 3.31, 30.96], [-5.82, 3.62, 30.99], [-2.06, 0.84, 30.97], [-5.82, 0.52, 31.0], [-3.87, 2.08, 29.62], [-4.05, 4.89, 29.67], [-5.9, 4.89, 29.64], [-2.0, 2.07, 29.44], [-7.98, 2.08, 29.3], [-7.78, 4.89, 29.53], [-2.95, 4.87, 27.99], [-4.93, 2.12, 27.95], [-0.03, 3.59, 28.26], [-0.03, 0.57, 28.31], [-6.07, 0.56, 28.23], [-1.78, 0.71, 28.24], [-6.14, 3.61, 28.15], [-1.77, 3.39, 28.19], [-7.79, 4.94, 26.87], [-5.93, 4.96, 26.92], [-4.26, 4.69, 26.55]], "relaxed_positions_A": [[-2.0, 3.24, 7.67], [-0.0, 4.36, 7.03], [-3.99, 5.63, 9.1], [-2.0, 1.41, 9.2], [-1.99, 2.83, 11.2], [-3.99, 4.25, 11.16], [-3.99, 0.0, 13.17], [-2.0, 1.41, 13.17], [-2.0, 2.82, 15.17], [-3.99, 4.23, 15.17], [-3.99, 0.0, 17.16], [-2.0, 1.41, 17.16], [-2.0, 2.82, 19.16], [-3.99, 4.23, 19.16], [-3.99, 0.03, 21.12], [-1.98, 1.41, 21.14], [-2.0, 2.79, 23.16], [-3.98, 4.23, 23.07], [-3.85, 0.09, 24.93], [-2.05, 1.63, 25.25], [-5.99, 3.24, 7.67], [-3.99, 4.36, 7.03], [-7.98, 5.63, 9.1], [-5.99, 1.41, 9.2], [-5.99, 2.83, 11.2], [-7.98, 4.25, 11.16], [0.0, 0.0, 13.17], [-5.99, 1.41, 13.17], [-5.99, 2.82, 15.17], [0.0, 4.23, 15.17], [0.0, 0.0, 17.16], [-5.99, 1.41, 17.16], [-5.99, 2.82, 19.16], [0.0, 4.23, 19.16], [-7.98, 5.63, 21.16], [-6.0, 1.42, 21.17], [-5.98, 2.84, 23.16], [-7.99, 4.25, 23.19], [-0.18, 0.19, 25.02], [-5.98, 1.51, 25.26], [-4.41, 0.08, 46.75], [-5.95, 5.04, 46.4], [-7.75, 4.97, 46.52], [-3.0, 4.97, 45.53], [-4.81, 1.84, 45.47], [-0.05, 3.6, 45.25], [-0.07, 0.54, 45.1], [-6.2, 0.58, 45.06], [-1.81, 0.76, 45.2], [-5.98, 3.5, 45.48], [-1.83, 3.44, 45.32], [-7.79, 4.81, 43.9], [-0.04, 2.12, 44.16], [-2.0, 2.12, 44.01], [-5.92, 4.91, 43.74], [-4.07, 4.9, 43.76], [-3.86, 2.07, 43.78], [-6.97, 2.07, 42.5], [-1.01, 4.89, 42.4], [-3.91, 0.66, 42.46], [-3.92, 3.47, 42.48], [-2.05, 3.31, 42.47], [-5.82, 3.61, 42.44], [-2.04, 0.83, 42.45], [-5.83, 0.52, 42.39], [-3.83, 2.06, 41.18], [-4.04, 4.89, 41.18], [-5.93, 4.89, 41.03], [-1.94, 2.07, 41.02], [-0.05, 2.07, 40.87], [-7.82, 4.89, 40.87], [-2.95, 4.89, 39.59], [-4.92, 2.07, 39.59], [-7.92, 3.48, 39.59], [-7.93, 0.65, 39.59], [-6.03, 0.5, 39.59], [-1.84, 0.8, 39.59], [-6.03, 3.63, 39.59], [-1.84, 3.32, 39.59], [-7.82, 4.89, 38.32], [-0.05, 2.07, 38.31], [-1.94, 2.06, 38.16], [-5.93, 4.89, 38.16], [-4.04, 4.89, 38.0], [-3.83, 2.07, 38.0], [-6.94, 2.06, 36.72], [-0.92, 4.89, 36.72], [-3.93, 0.65, 36.72], [-3.93, 3.48, 36.72], [-2.04, 3.33, 36.72], [-5.83, 3.63, 36.72], [-2.04, 0.81, 36.72], [-5.83, 0.5, 36.72], [-3.83, 2.06, 35.45], [-4.04, 4.89, 35.45], [-5.93, 4.89, 35.29], [-1.94, 2.07, 35.29], [-0.05, 2.07, 35.13], [-7.82, 4.89, 35.13], [-2.95, 4.89, 33.85], [-4.92, 2.07, 33.85], [-7.92, 3.48, 33.85], [-7.93, 0.65, 33.85], [-6.03, 0.5, 33.85], [-1.84, 0.8, 33.85], [-6.03, 3.63, 33.85], [-1.84, 3.32, 33.85], [-7.82, 4.89, 32.58], [-0.05, 2.07, 32.58], [-1.94, 2.06, 32.42], [-5.93, 4.89, 32.42], [-4.04, 4.89, 32.26], [-3.83, 2.07, 32.26], [-6.94, 2.07, 30.97], [-1.0, 4.89, 31.04], [-3.92, 0.66, 30.97], [-3.92, 3.47, 30.97], [-2.05, 3.3, 30.98], [-5.82, 3.62, 31.01], [-2.05, 0.83, 30.99], [-5.82, 0.51, 31.02], [-3.87, 2.07, 29.64], [-4.04, 4.88, 29.68], [-5.9, 4.89, 29.64], [-1.99, 2.06, 29.45], [-7.98, 2.07, 29.31], [-7.78, 4.88, 29.53], [-2.95, 4.86, 27.99], [-4.92, 2.12, 27.96], [-0.03, 3.59, 28.27], [-0.03, 0.56, 28.31], [-6.06, 0.55, 28.24], [-1.78, 0.7, 28.26], [-6.12, 3.61, 28.16], [-1.77, 3.39, 28.21], [-7.78, 4.93, 26.87], [-5.94, 4.96, 26.93], [-4.27, 4.7, 26.56]], "largest_force_eV_per_A": 0.04}, "notes_on_the_results": {"warnings": ["MgAl₂O₄'s bare levels, and so the dipole, are those of its partly filled plane, and may be far from a real surface's. So may the line-up, where the crystals hardly bond."]}, "run_times": ["structure search with the learned potential PET-MAD and D3 (138 atoms): 458 s on 16 vCPUs (AMD EPYC).", "r²SCAN+rVV10 potentials and edges of a bulk crystal in our DFT code, 2 runs (2 to 14 atoms): 4 to 5 s each on 16 vCPUs (AMD EPYC, Intel Xeon).", "HSE06 band edges of a bulk crystal in our DFT code, 2 runs (2 to 14 atoms): 6 to 11 s each on 16 vCPUs (AMD EPYC, Intel Xeon).", "r²SCAN+rVV10 relaxation of a slab in our DFT code, 3 runs (40 to 138 atoms): 31 to 233 s each on 16 vCPUs (AMD EPYC).", "r²SCAN+rVV10 single point of a slab in our DFT code, 3 runs (40 to 138 atoms): 30 to 175 s each on 16 vCPUs (AMD EPYC)."]}